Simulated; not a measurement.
{"material": "Pca2₁ ZrO₂(100) on I4/mmm Ba₂HfS₄(001)", "family": "junctions of semiconductors and insulators", "design": {"substrate": "Ba2HfS4", "film": "ZrO2 Pca2_1", "fit": 1}, "method": "One abrupt interface between two stoichiometric slabs in vacuum, at 0 K, with the film strained to the substrate. Indices are on the axes of each space group's standard setting. Each crystal was relaxed beforehand in r²SCAN+rVV10 in VASP. The learned potential PET-MAD ranked its faces and endings, and with D3 chose the arrangement, and but for magnetic metals and some other magnets set the film's thinning and inner displacements and each slab's far face, which DFT holds as they are. r²SCAN+rVV10 in our DFT code (PAW, 480 eV, dipole correction) relaxed up to 6 Å on each side of the interface, and the same atoms of each slab alone, for up to three pairs of endings. The values are those of the pair with the highest work of separation less the cost of its two cuts, which is the potential's less what the bare slabs gain in DFT. Band edges are those of the unstrained bulk crystals in HSE06, plus any spin–orbit shift from r²SCAN in VASP, lined up by the atoms' potentials in each slab's middle, and followed to the interface along any field there.", "check_against_measurements": {"summary": "The valence offsets were compared with published measurements on 103 pairs, whatever face was measured, and the conduction offsets on 40, many of them derived from measured gaps. They were 0.91 and 0.93 eV off (root mean square). Half of the valence offsets were within 0.38 eV, but 19 missed by over 1 eV, and the worst by 3.9 eV. Sorted afterwards, those with a face that is said to be made neutral by a partly filled plane, or with a warning of a field, did no better than predicting no change, and those with a gap of over 6 eV were about 1.2 eV off. The work and the dipole are unchecked. About a fifth of the library was added after this comparison: most of its magnets, ordered alloys and semimetals, every crystal of over 24 atoms, and those with Pr, Nd or a noble gas.", "properties": {"valence offset": {"bar": "missed, with a mean error in a change of 0.92 eV, against a bar of 0.35 and 1.76 for predicting no change", "least_change_taken_as_resolved": "0.95 eV"}, "conduction offset": {"bar": "missed, with a mean error in a change of 0.70 eV, against a bar of 0.35 and 1.42 for predicting no change", "least_change_taken_as_resolved": "0.95 eV"}}}, "known_limit": "Our DFT code often warns that a k-mesh, which is shifted off Γ, lacks the crystal's symmetry. For 107 bulk crystals with that warning, the HSE06 gaps were within 0.1 eV of VASP's. Its effect on the slabs is untested.", "warnings": ["Nothing tests how far the two crystals would react in time, or whether this interface could be grown. Other faces, endings or oxygen contents can give very different values."], "caution": "Some of these results are doubtful; see the notes after them.", "substrate": {"formula": "Ba2HfS4", "space_group": "I4/mmm", "lattice_lengths_A": [4.922, 4.922, 15.737], "face": "(001)", "cells_in_the_ending": 1, "outer_planes_before_relaxing": "S, Ba at 0.3 Å, HfS₂ at 2.6 Å", "on_the_relaxed_bare_face": "each element's outermost atom lies at a depth of 0.0 Å for S, 0.4 Å for Ba and 2.5 Å for Hf", "hse06_gap_eV": 1.62, "r2scan_rvv10_gap_without_spin_orbit_coupling_eV": 1.15, "spin_orbit_coupling_included": true, "bare_ionisation_energy_eV": 4.91, "bare_electron_affinity_eV": 3.28}, "film": {"formula": "ZrO2", "space_group": "Pca2_1", "lattice_lengths_A": [5.272, 5.064, 5.085], "face": "(100)", "cells_in_the_ending": 1, "outer_planes_before_relaxing": "O, O at 0.5 Å, Zr at 1.1 Å, Zr at 1.4 Å (the cut goes through a plane of O₂, and leaves it partly filled, with O)", "on_the_relaxed_bare_face": "each element's outermost atom lies at a depth of 0.0 Å for O and 1.0 Å for Zr", "note": "The lattice lengths are the unstrained crystal's, and the bare levels the strained film's.", "hse06_gap_eV": 5.5, "r2scan_rvv10_gap_without_spin_orbit_coupling_eV": 4.39, "spin_orbit_coupling_included": true, "bare_ionisation_energy_eV": 8.58, "bare_electron_affinity_eV": 3.08}, "fit": "1 cell of ZrO₂(100) on 1 of Ba₂HfS₄(001), with [001] along [010], in 24.2 Å² and 63 atoms; the film is strained by −2.8% and −3.2% in the plane and +2.4% along its normal", "values": {"valence_offset_eV": -2.04, "conduction_offset_eV": 1.84, "work_of_separation_J_per_m2": 0.92, "shortest_distance_across_A": 2.7, "interface_dipole_eV": 1.63, "alignment": "straddling (type I), with the lower conduction edge in Ba₂HfS₄ and the higher valence edge in Ba₂HfS₄"}, "standard_errors": {}, "definitions": {"valence_offset_eV": "The film's valence edge less the substrate's.", "conduction_offset_eV": "The film's conduction edge less the substrate's.", "work_of_separation_J_per_m2": "The energy to part the interface into two relaxed slabs, with the film still strained.", "shortest_distance_across_A": "The shortest distance between an atom of the substrate and one of the film.", "interface_dipole_eV": "How far joining raises the film's levels against the substrate's, from where a common vacuum level puts them."}, "search": ["the learned potential PET-MAD, with D3's dispersion, relaxed 32 placings, and has a work of separation of 0.98 J/m² for this one", "Ba₂HfS₄ ends, before relaxing and in one cell of its face, in S, Ba at 0.3 Å, HfS₂ at 2.6 Å", "ZrO₂ ends, before relaxing and in one cell of its face, in O, O at 0.5 Å, Zr at 1.1 Å, Zr at 1.4 Å (the cut goes through a plane of O₂, and leaves it partly filled, with O)"], "other_endings": [], "bonding": "shortest distance across 2.70 Å (Zr–S, the film's atom first); contacts within 1.17 times their covalent radii and 0.7 Å of both atoms' shortest: Zr–S 4.1 per nm² at 2.70 Å, O–Ba 8.3 per nm² at 2.80–2.85 Å", "structure": {"cell_A": [[4.922, 0.0, 0.0], [0.0, 4.922, 0.0], [0.0, 0.0, 56.0]], "symbols": "S Ba Hf S S Ba S S Ba Hf S S Ba S S Ba Hf S S Ba S O O Zr Zr O O O O Zr Zr O O O O Zr Zr O O O O Zr Zr O O O O Zr Zr O O O O Zr Zr O O O O Zr Zr O O", "substrate_atoms": 21, "positions_from_the_learned_potential_A": [[4.92, 4.92, 7.31], [2.46, 2.46, 7.73], [0.0, 4.92, 9.83], [2.46, 4.92, 9.87], [0.0, 2.46, 9.87], [2.46, 2.46, 12.1], [4.92, 4.92, 12.42], [2.46, 2.46, 15.18], [4.92, 4.92, 15.5], [2.46, 2.46, 17.73], [4.92, 2.46, 17.73], [2.46, 4.92, 17.73], [0.0, 0.0, 19.97], [2.46, 2.46, 20.29], [4.92, 4.92, 23.05], [2.46, 2.46, 23.37], [4.92, 4.92, 25.6], [2.46, 0.0, 25.57], [0.01, 2.46, 25.6], [2.48, 2.48, 27.88], [4.9, 0.0, 28.11], [3.85, 3.69, 48.69], [1.17, 1.29, 48.49], [2.58, 2.52, 47.72], [0.06, 4.88, 47.5], [3.41, 0.99, 46.82], [1.36, 3.56, 46.51], [3.82, 3.55, 46.03], [0.86, 0.95, 45.64], [2.59, 4.86, 45.04], [0.12, 2.56, 44.71], [3.24, 1.61, 44.16], [1.37, 3.91, 43.67], [3.83, 3.93, 43.4], [0.73, 1.64, 42.86], [2.6, 2.57, 42.35], [0.14, 4.84, 42.0], [3.19, 0.85, 41.49], [1.38, 3.48, 40.91], [3.84, 3.48, 40.75], [0.73, 0.85, 40.16], [2.6, 4.84, 39.66], [0.14, 2.57, 39.3], [3.19, 1.64, 38.79], [1.37, 3.93, 38.21], [3.83, 3.93, 38.05], [0.73, 1.64, 37.46], [2.6, 2.57, 36.95], [0.14, 4.84, 36.6], [3.19, 0.85, 36.09], [1.37, 3.5, 35.56], [3.84, 3.5, 35.23], [0.78, 0.88, 34.77], [2.57, 4.86, 34.26], [0.14, 2.54, 33.86], [3.3, 1.55, 33.31], [1.48, 3.75, 32.98], [3.97, 3.88, 32.22], [0.85, 1.4, 31.99], [2.52, 2.52, 31.55], [0.06, 0.02, 30.83], [3.49, 1.36, 30.29], [1.58, 3.68, 30.22]], "relaxed_positions_A": [[4.92, 4.92, 7.31], [2.46, 2.46, 7.73], [0.0, 4.92, 9.83], [2.46, 4.92, 9.87], [0.0, 2.46, 9.87], [2.46, 2.46, 12.1], [4.92, 4.92, 12.42], [2.46, 2.46, 15.18], [4.92, 4.92, 15.5], [2.46, 2.46, 17.73], [4.92, 2.46, 17.73], [2.46, 4.92, 17.73], [0.0, 0.0, 19.97], [2.46, 2.46, 20.29], [4.92, 4.92, 23.05], [2.46, 2.46, 23.37], [4.92, 4.92, 25.58], [2.46, -0.0, 25.59], [0.0, 2.46, 25.6], [2.48, 2.47, 27.89], [4.89, -0.0, 28.13], [3.87, 3.69, 48.71], [1.19, 1.29, 48.51], [2.6, 2.52, 47.73], [0.08, 4.88, 47.52], [3.42, 0.99, 46.84], [1.37, 3.56, 46.53], [3.83, 3.55, 46.05], [0.88, 0.95, 45.65], [2.61, 4.86, 45.06], [0.14, 2.56, 44.73], [3.26, 1.61, 44.17], [1.38, 3.91, 43.68], [3.84, 3.93, 43.42], [0.75, 1.64, 42.87], [2.62, 2.57, 42.37], [0.16, 4.84, 42.01], [3.21, 0.85, 41.51], [1.4, 3.48, 40.92], [3.86, 3.48, 40.76], [0.75, 0.85, 40.18], [2.62, 4.84, 39.67], [0.16, 2.57, 39.31], [3.21, 1.64, 38.81], [1.39, 3.93, 38.22], [3.85, 3.93, 38.06], [0.75, 1.64, 37.48], [2.62, 2.57, 36.97], [0.16, 4.84, 36.62], [3.21, 0.85, 36.11], [1.38, 3.49, 35.59], [3.86, 3.5, 35.26], [0.79, 0.88, 34.79], [2.59, 4.85, 34.27], [0.14, 2.52, 33.87], [3.3, 1.56, 33.34], [1.48, 3.75, 33.01], [3.97, 3.89, 32.24], [0.86, 1.41, 32.0], [2.52, 2.54, 31.57], [0.06, 0.03, 30.83], [3.49, 1.36, 30.32], [1.59, 3.7, 30.25]], "largest_force_eV_per_A": 0.042}, "notes_on_the_results": {"warnings": ["In the slab of ZrO₂, the elements' potentials have shifted from the bulk's by amounts that differ by 0.29 eV, and their mean places its edges.", "ZrO₂'s bare levels, and so the dipole, are those of its partly filled plane, and may be far from a real surface's. So may the line-up, where the crystals hardly bond."]}, "run_times": ["structure search with the learned potential PET-MAD and D3 (63 atoms): 193 s on 16 vCPUs (AMD EPYC).", "r²SCAN+rVV10 potentials and edges of a bulk crystal in our DFT code, 2 runs (7 to 12 atoms): 8 to 10 s each on 16 vCPUs (AMD EPYC, Intel Xeon).", "HSE06 band edges of a bulk crystal in our DFT code, 2 runs (7 to 12 atoms): 8 to 9 s each on 16 vCPUs (AMD EPYC).", "r²SCAN+rVV10 relaxation of a slab in our DFT code, 3 runs (21 to 63 atoms): 45 to 139 s each on 16 vCPUs (Intel Xeon).", "r²SCAN+rVV10 single point of a slab in our DFT code, 3 runs (21 to 63 atoms): 12 to 49 s each on 16 vCPUs (Intel Xeon)."]}